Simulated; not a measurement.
{"reaction": "MoOCl4 + C6H5OH → MoO(OC6H5)Cl3 + HCl", "site": "C6H5OH stands for a phenolic hydroxyl. The surface is an oxidised carbon mask, or a resist.", "what": "Exchange. It breaks Mo–Cl and H–O, and makes Mo–O and H–Cl.", "about": "In area-selective deposition, unwanted growth often starts at a few sites or flaws of the surface that should stay bare. This is one first reaction at such a site, of a precursor, a fragment of one, an inhibitor, a co-reactant or a by-product. The second reactant is a small molecule that stands for one site of a surface, and its other groups only cap the bonds that would go on into the solid. It's free in the gas, so it lacks the solid's stiffness, crowding and neighbouring sites, and a cap that bends round and binds can set a value or a trend. Each molecule is taken as a monomer, though some dimerise, as many of Al's do. The entropies and rates are those of two free molecules, so they don't give a chance of sticking to a surface. The reaction was listed by rule, so the same pair may react faster in another way, and its molecules may never have been made. A complex may be held by a cap, and needn't be the lowest. Formulas show which atoms were joined at the start, and no multiple bonds.", "method": {"program": "PySCF 2.15.1, in Gaussian basis sets with density fitting. Elements beyond Kr have scalar-relativistic core potentials, and lighter ones no relativity.", "search": "The learned potential OrbMol-v2 searched each molecule's shapes, conformers and spins. It sought the path from random guesses with the bonds half made, and by drawing the free molecules together, and followed each saddle down on both sides. Isomers of one complex are taken to interconvert freely.", "structures": "The lowest few forms of each molecule and the lowest path's saddles were relaxed in ωB97X-D3(BJ), in def2-TZVP with def2-SVP on C and H. So were that path's intermediates, and the reactants' complex and the deepest one where the potential binds them by over 34 kJ/mol, in one whole spin. That functional also gave the harmonic vibrations (by finite differences), the dipoles, the Mayer bond orders and the Hirshfeld charges, whose free atoms are spherical, spin-restricted Hartree–Fock ones.", "energies": "Single points on those structures in def2-TZVPD, with no counterpoise correction. ωB97M-V is the main method, and each molecule has the spin that is lowest in it. Open shells are unrestricted, and so is a singlet saddle, pair's complex or molecule with a partly filled d shell, where ωB97X-D3(BJ) finds that lower. Those states were tested for stability only in that functional, from which the others start. The d⁰ molecules of Cr, Ru and Os were tested too, unless a doubt says otherwise, but are taken as open shells only where all four functionals prefer that by 8 kJ/mol or more, since exact exchange favours it. Other singlet molecules are restricted and untested. r²SCAN has no exact exchange, and usually puts barriers too low. Spin–orbit coupling is left out, but for the levels of free O, OH and halogen atoms, which are from separate first-order PBE0 runs in our DFT code.", "thermal_terms": "Ideal gases at 1 bar, of rigid rotors with unscaled harmonic vibrations, each in one conformer. The entropy of modes under about 100 cm⁻¹ is damped by Grimme's formula. All the methods share these terms.", "rates": "Transition-state theory from the free reactants over each saddle, with Eckart's tunnelling. That is in series with their meeting, as hard spheres 5 Å across, and with the products' parting, by detailed balance with such a meeting (or for a single product, with its falling apart at kT/h). They're forward rates, in the limit of high pressure, with any complex in a steady state. An error of 10 kJ/mol changes one eightfold at 300 °C. The shared entropies' error can be tenfold too, and isn't in the spread."}, "known_errors": ["Against measurements on small molecules, ωB97M-V missed three of our five marks. Its reaction enthalpies are off by 7 kJ/mol on average (8%) in 27 cases with no transition metal, which passed, and by 20 (24%) in 14 with one, which missed. Its 16 rates of abstraction are off threefold on average, which passed. Its 12 other rates are off twentyfold, and their changes between like cases by 106%, which missed. The worst are its only two of transition metals: Ti(NMe2)4 with NH3 is ten million times too slow, for no known reason, and Fe(CO)4 with H2, which changes spin, 20,000 times too fast. Its 20 activation energies are off by 7 kJ/mol (42%), which missed. In that order CCSD(T), which lacks that Ti case, is off by 6%, 16%, elevenfold, eightfold and 21%. Four more cases have no calculated rate. Nearly all the rates are of silanes and germanes, and none is of Mo, W, Ru, Rh or Ir, nor of an exchange between centres, a silylation, an addition to an oxo or a transfer of O.", "In 47 random cases with a rate, most of them small, a separate search from other random starts gave one over ten times higher in 1 (2%), by 300,000 times, and over ten times lower in 2.", "DFT refines only the potential's lowest saddle for a stage, unless that fails. ", "No site's model was checked against a measurement on a surface. So a small difference between two sites may be chance."], "molecules": {"MoOCl4": {"spin": "singlet", "reacting_bonds": ["Mo–Cl 2.27 Å, order 1.09"], "charges_e": ["Mo +0.82"], "dipole_D": 0.01, "symmetry_number": 4}, "C6H5OH": {"spin": "singlet", "reacting_bonds": ["H–O 0.96 Å, order 0.96"], "dipole_D": 1.35, "symmetry_number": 1}, "MoO(OC6H5)Cl3": {"spin": "singlet", "reacting_bonds": ["Mo–O 1.84 Å, order 1.02"], "charges_e": ["Mo +0.84"], "dipole_D": 4.7, "symmetry_number": 1}, "HCl": {"spin": "singlet", "reacting_bonds": ["H–Cl 1.28 Å, order 0.99"], "dipole_D": 1.26, "symmetry_number": 1}}, "reaction_enthalpy_at_298_K_kJ_mol": {"ωB97M-V": -34.9, "PW6B95-D3(BJ)": -37.0, "PBE0-D3(BJ)": -35.2, "r²SCAN-D4": -40.6, "range": "5.7 kJ/mol, 15% of their mean size", "signs": "agree"}, "of_which_zero_point_kJ_mol": -10.6, "reaction_entropy_at_298_K_J_mol_K": -30.5, "ωB97M-V_reaction_free_energy_at_1_bar_kJ_mol": {"100 °C": -22.8, "200 °C": -18.7, "300 °C": -14.5, "400 °C": -10.3}, "paths": [{"whole_spin": "singlet", "tries": 176, "path": "The lowest found. A lower one may exist.", "stages": [{"saddle_between": "the reactants' complex and the products' complex, by descents on the potential, whose saddle is like this one", "imaginary_mode_cm-1": "861i", "enthalpy_over_the_free_reactants_at_298_K_kJ_mol": {"ωB97M-V": 11.8, "PW6B95-D3(BJ)": 12.2, "PBE0-D3(BJ)": 6.5, "r²SCAN-D4": -3.3, "range": "15.5 kJ/mol, 183% of their mean size", "signs": "differ"}, "of_which_zero_point_kJ_mol": -10.6, "entropy_at_298_K_J_mol_K": -177.9, "parting": ["Mo–Cl 2.79 Å, order 0.49", "H–O 1.26 Å, order 0.35"], "forming": ["Mo–O 2.05 Å, order 0.59", "H–Cl 1.51 Å, order 0.58"], "charge_on_the_first_reactants_atoms_e": -0.04, "structure_Å": "Mo 0.00 0.00 0.00; Cl 1.91 0.36 1.10; Cl 0.82 -1.78 -1.13; Cl 1.00 1.33 -2.24; Cl -0.75 2.10 0.47; O -0.93 -0.79 1.08; O -1.30 0.16 -1.57; H -0.40 0.78 -2.20; C -2.58 0.68 -1.57; C -3.57 0.03 -0.82; H -3.32 -0.86 -0.25; C -4.86 0.55 -0.83; H -5.65 0.05 -0.25; C -5.16 1.70 -1.57; H -6.18 2.10 -1.57; C -4.16 2.33 -2.31; H -4.39 3.23 -2.88; C -2.86 1.82 -2.31; H -2.06 2.31 -2.88"}], "lowest_complexes_found": [{"what": "the reactants' complex", "enthalpy_over_the_free_reactants_at_298_K_kJ_mol": {"ωB97M-V": -53.8, "PW6B95-D3(BJ)": -49.6, "PBE0-D3(BJ)": -46.4, "r²SCAN-D4": -46.3, "range": "7.5 kJ/mol, 15% of their mean size", "signs": "agree"}, "entropy_at_298_K_J_mol_K": -159.3, "parting": ["Mo–Cl 2.30 Å, order 1.06", "H–O 0.97 Å, order 0.93"], "forming": ["Mo–O 2.49 Å, order 0.21", "H–Cl 2.78 Å, order 0.00"], "charge_on_the_first_reactants_atoms_e": -0.11}]}], "rates": {"°C": [100, 200, 300, 400], "log10_rate_constant_cm3_per_molecule_and_s": {"ωB97M-V": [-17.3, -16.9, -16.7, -16.5], "PW6B95-D3(BJ)": [-17.3, -17.0, -16.7, -16.5], "PBE0-D3(BJ)": [-16.6, -16.3, -16.2, -16.0], "r²SCAN-D4": [-15.4, -15.4, -15.4, -15.3], "range": [1.9, 1.6, 1.3, 1.2]}, "ωB97M-V_log10_chance_per_collision": [-7.7, -7.4, -7.2, -7.0], "ωB97M-V_limited_at_300_°C_by": "a saddle", "ωB97M-V_tunnelling_factor_at_the_highest_saddle": [1.6, 1.3, 1.2, 1.2]}, "run_times": ["search over shapes, conformers and spins, with the learned potential OrbMol-v2, 4 runs (2 to 17 atoms): 10 to 166 s each on 4 vCPUs (AMD EPYC).", "ωB97X-D3(BJ) relaxations and vibrations, and single points in four functionals, in PySCF (6 atoms): 326 s on 8 vCPUs (AMD EPYC).", "ωB97X-D3(BJ) relaxations and vibrations, and single points in four functionals, in PySCF, 2 runs (2 to 13 atoms): 8 to 454 s each on 4 vCPUs (AMD EPYC, Intel Xeon).", "ωB97X-D3(BJ) relaxations and vibrations, and single points in four functionals, in PySCF (17 atoms): 1,445 s on 16 vCPUs (AMD EPYC).", "search for a reaction's path, with the learned potential OrbMol-v2, 2 runs (19 atoms): 316 to 514 s each on 16 vCPUs (AMD EPYC, Intel Xeon).", "ωB97X-D3(BJ) saddle search and vibrations, and single points in four functionals, in PySCF (19 atoms): 2,483 s on 16 vCPUs (AMD EPYC).", "ωB97X-D3(BJ) relaxation of a complex, its vibrations, and single points in four functionals, in PySCF (19 atoms): 2,833 s on 16 vCPUs (AMD EPYC)."]}